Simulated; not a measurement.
{"formula": "Fr2PuO5", "space_group": "P4/mmm", "property": "effective masses", "method": {"name": "r²SCAN+rVV10 without spin–orbit coupling or phonons, as the bare bands' conductivity masses, averaged over each edge's carriers at 300 K", "program": "The DFT code and BoltzTraP2 26.3.1"}, "notes": ["A carrier's mass is the harmonic mean over directions.", "The distance to the next band is the least at one k-point, among the states within 0.1 eV of the edge.", "A density-of-states mass gives the effective density of states at 300 K, and can lie under the conductivity mass where a band isn't parabolic.", "Values are capped at 50 mₑ. A heavier mass is only rough, and the interpolation's noise can make it far too light.", "In reality an actinide's 5f bands are much changed by spin–orbit coupling and by correlation, which are left out, so the figures for any edge that is made of them are only a rough guide.", "The remaining notes are on the crystal's structure and ground state.", "Nearly all the compounds of Fr from which the hull is built are copies of like elements' compounds, so a missing competing phase is likelier than usual.", "Where empty 5f levels set the gap, that in r²SCAN+rVV10 can be far narrower than a hybrid functional's, and we haven't tested it against measurement.", "With spin–orbit coupling a gap in r²SCAN+rVV10 is usually too narrow, so it needn't be nearer the real one than the gap without."], "caution": "Some of these results are doubtful; see the notes after them.", "structure": {"cell": {"a": 6.739, "c": 4.324}, "sites": [["Fr", "2e", 0, 0.5, 0.5], ["Pu", "1a", 0, 0, 0], ["O", "1b", 0, 0, 0.5], ["O", "4j", 0.1959, 0.1959, 0]], "relaxed_in": "r²SCAN+rVV10", "starting_structure": "a guess, made by putting other elements into another crystal's structure, with its cell estimated from like compounds, by learned potentials and a fit to DFT's volumes"}, "values": {"electron_mass_mₑ": "over 50", "electron_masses_by_direction_mₑ": {"in the ab plane": "over 50", "along c": "over 50"}, "electron_density_of_states_mass_mₑ": 26, "effective_density_of_conduction_states_at_300_K_per_cm3": 3.4e+21, "conduction_bottom_at": "Z", "distance_to_the_next_conduction_band_eV": 0.79, "hole_mass_mₑ": 2.7, "hole_masses_by_direction_mₑ": {"in the ab plane": 2.8, "along c": 2.6}, "hole_density_of_states_mass_mₑ": 6.1, "effective_density_of_valence_states_at_300_K_per_cm3": 3.8e+20, "valence_top_at": "X", "distance_to_the_next_valence_band_eV": 0.0}, "ground_state": {"method": "r²SCAN+rVV10", "program": "dft", "energy_above_hull_meV_per_atom": 87, "magnetic_order": "none"}, "notes_on_the_results": {"notes": ["Electrons, whose edge lies at Z: 140 mₑ in the ab plane and 190 along c, with a harmonic mean of 150. Their density-of-states mass, with all bands and valleys, is 26.3 mₑ. At the edge's own wavevector, the next band lies 0.79 eV higher. Among the states within 0.1 eV of the edge, that vertical distance is no smaller.", "The gap of these bands, 0.43 eV, is well under HSE06's with spin–orbit coupling, 1.52, so their edges may be other states than the real ones, or have other shapes.", "The remaining notes are on the crystal's structure and ground state.", "Spin–orbit coupling takes the ground state's density of states at the Fermi level from 0.00 to 0.73 per eV per atom."], "on_the_method": {"known_error": "We have no test on bands as narrow as its electrons', whose masses depend strongly on the functional, and whose real carriers often hop as small polarons."}}, "run_times": {"this_property": ["r²SCAN+rVV10 single point with band energies (8 atoms, 175 k-points, bands at 36 k-points): 19 s on 4 vCPUs (Intel Xeon).", "r²SCAN+rVV10 single point with band energies, 4 runs (8 atoms, 175 k-points): from 6 s (bands at 125 k-points) to 21 s (bands at 320 k-points) on 16 vCPUs, summing to 50 s.", "BoltzTraP2, band interpolation and Boltzmann transport (8 atoms, 4 bands, 281 irreducible k-points): 3 s on 4 vCPUs (AMD EPYC).", "Together these used 15 vCPU-minutes."]}}